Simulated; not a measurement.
{"formula": "Ni2MnAl", "space_group": "I4/mmm", "property": "orbital make-up of the electronic states", "method": {"name": "r²SCAN, with Löwdin's projections of the states", "program": "our DFT code", "known_error": "In our tests on 61 crystals, our DFT code and VASP agreed within 0.05 eV on a centre and 1 point on a share nine times in ten, but another choice of orbitals often changes a share by 10 to 60% of itself, and typically moves a centre by 0.1 eV, or by 0.3 for an early metal's d and 0.7 for a metal's p."}, "notes": ["Our DFT code projects the states on free atoms' orbitals, made orthogonal by Löwdin's method, and our own script averages over energy, so counts and shares are approximate.", "A shell's centre is the mean energy of the middle 80% of its filled states, over all its element's atoms, and its marks are the means around their 10% and 90% points. Its count includes its share of the bonds, so a formally empty shell has one too.", "Energies are from the Fermi level, and states are counted down to −12 eV, or −17 for Al 3p. A shell may have gaps between its marks, so its centre is a mean and needn't be a level. Weight in a distant band can pull a mark far out, and the centre too.", "Densities of states are of both spins, and are converged to about 5%, except beside narrow peaks and in dips. Those at the Fermi level are averaged over about 0.1 eV, so beside a steep edge they take in its tail.", "The rest of the states lies in shells that aren't named, such as most elements' outer s, or in no orbital, as between the atoms. Most metals' empty p shells aren't projected on, so their neighbours' counts and shares take in part of that weight.", "The remaining notes are on the crystal's structure and ground state.", "r²SCAN can give a metal moments that are too large, or that the real one lacks, and can choose the wrong order."], "structure": {"cell": {"a": 3.958, "c": 6.121}, "sites": [["Ni", "4d", 0, 0.5, 0.25], ["Mn", "2a", 0, 0, 0], ["Al", "2b", 0, 0, 0.5]], "relaxed_in": "r²SCAN", "starting_structure": "a guess, made by putting other elements into another crystal's structure, and relaxing or resizing it with learned potentials"}, "values": {"filled_shells": {"Ni 3d": {"electrons_per_atom": 8.9, "centre_eV": -2.62, "lower_mark_eV": -4.3, "upper_mark_eV": -1.5}, "Mn 3d": {"electrons_per_atom": 5.6, "centre_eV": -3.06, "lower_mark_eV": -5.0, "upper_mark_eV": -1.4}, "Al 3p": {"electrons_per_atom": 2.8, "centre_eV": -4.01, "lower_mark_eV": -6.9, "upper_mark_eV": -1.1}}, "states_at_the_fermi_level_per_eV_per_atom": 0.42, "mean_states_per_eV_per_atom_in_ranges_from_the_fermi_level": {"−1.5 to 0 eV": 0.43, "−0.3 to 0 eV": 0.36, "0 to 0.3 eV": 0.55, "0 to 1.5 eV": 0.48}, "shares_at_the_fermi_level_percent": {"Ni 3d": 53, "Al 3p": 18, "Mn 3d": 15, "the rest": 14}, "states_at_the_fermi_level_per_eV_per_atom_of_its_element": {"Ni 3d": 0.44, "Mn 3d": 0.25, "Al 3p": 0.31}}, "ground_state": {"method": "r²SCAN", "program": "our DFT code", "energy_above_hull_meV_per_atom": 0, "magnetic_order": "ferromagnetic"}, "notes_on_the_results": {"notes": ["Within 1.5 eV of the Fermi level the density of states, per eV and atom and averaged over about 0.1 eV, is highest (1.05) at the lower end of that range. Within 1.5 eV of the Fermi level it is lowest (0.28) at −0.80 eV."]}, "run_times": {"this_property": ["Our DFT code, r²SCAN single point with density of states (4 atoms, 12×12×12 k-mesh, 21×21×21 k-mesh for the density of states, spin-polarised): 16 s on 16 vCPUs (AMD EPYC)."]}}